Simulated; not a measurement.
{"formula": "La3IrC4", "space_group": "C2/m", "property": "plasma frequency and Fermi velocity", "method": {"name": "r²SCAN", "program": "The DFT code and BoltzTraP2 26.3.1", "known_error": "In our tests on 28 metals, its plasma frequencies missed the measured ones by 13% in the median and were mostly too high, most of all in the magnets Fe and FeSn, at 1.7 and 2.6 times the measured."}, "notes": ["BoltzTraP2 interpolated the bands from 9308 irreducible k-points. The sums over the Fermi surface are at 300 K, without spin–orbit coupling. The plasma frequency is Drude's, unscreened. All electrons are taken to have one mean free path λ, which isn't calculated. Correlations that make electrons heavier are left out."], "structure": {"cell": {"a": 16.854, "b": 3.888, "c": 4.46, "beta": 98.91}, "sites": [["La", "2a", 0, 0, 0], ["La", "4i", 0.1752, 0, 0.7122], ["Ir", "2d", 0, 0.5, 0.5], ["C", "4i", 0.3301, 0, 0.7749], ["C", "4i", 0.3993, 0, 0.6685]], "relaxed_in": "r²SCAN", "starting_structure": "a guess, made by putting other elements into a known structure and scaling its cell"}, "values": {"plasma_frequency_eV": 2.09, "rms_fermi_velocity_1e5_m_per_s": 3.95, "resistivity_times_mean_free_path_1e-16_ohm_m2": 46.6, "lowest_plasma_frequency_eV": 1.71, "highest_plasma_frequency_eV": 2.69, "resistivity_times_mean_free_path_along_best_axis_1e-16_ohm_m2": 29.6, "resistivity_times_mean_free_path_along_worst_axis_1e-16_ohm_m2": 69.7}, "ground_state": {"method": "r²SCAN", "program": "dft", "energy_above_hull_meV_per_atom": 4, "magnetic_order": "none"}, "notes_on_the_results": {"notes": ["The plasma frequency is 2.69 eV at 10° from [10−1], 1.74 along b and 1.71 at 24° from the normal to the ab plane, with a root mean square of 2.09. On their own k-mesh, these sums have 0.19 states per eV and atom at the Fermi level.", "The resistivity times λ is 29.6 × 10⁻¹⁶ Ω m² at 15° from [10−1], 61.4 along b and 69.7 at 29° from the normal to the ab plane, with a harmonic mean of 46.6."]}, "run_times": {"this_property": ["r²SCAN single point with band energies, 13 runs (8 atoms, 320 k-points): from 7 s (bands at 432 k-points) to 46 s (bands at 2,327 k-points) on 16 vCPUs, summing to 4.0 min.", "BoltzTraP2, band interpolation and Boltzmann transport, 3 runs (8 atoms, 4 bands): from 2 s (146 irreducible k-points) to 6 s (1,074 irreducible k-points) on 4 vCPUs (AMD EPYC), summing to 11 s.", "BoltzTraP2, band interpolation and Boltzmann transport, 2 runs (8 atoms, 4 bands): 25 s (3,302 irreducible k-points) and 4.9 min (9,308 irreducible k-points) on 32 vCPUs (AMD EPYC).", "Together these used 3.9 vCPU-hours."]}}